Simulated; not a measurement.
{"material": "Fm-3m TiN(100) on I4/mmm Ba₄As₂O(001)", "family": "metals on semiconductors and insulators", "design": {"substrate": "Ba4As2O", "film": "TiN", "fit": 1}, "method": "One abrupt interface between two stoichiometric slabs in vacuum, at 0 K, with the film strained to the substrate. Indices are on the axes of each space group's standard setting. Each crystal was relaxed beforehand in r²SCAN+rVV10 in VASP. The learned potential PET-MAD ranked its faces and endings, and with D3 chose the arrangement, and but for magnetic metals and some other magnets set the film's thinning and inner displacements and each slab's far face, which DFT holds as they are. r²SCAN+rVV10 in our DFT code (PAW, 480 eV, dipole correction) relaxed up to 6 Å on each side of the interface, and the same atoms of each slab alone, for up to three pairs of endings. The values are those of the pair with the highest work of separation less the cost of its two cuts, which is the potential's less what the bare slabs gain in DFT. Band edges are those of the unstrained bulk crystals in HSE06, plus any spin–orbit shift from r²SCAN in VASP, lined up by the atoms' potentials in each slab's middle, and followed to the interface along any field there.", "check_against_measurements": {"summary": "The barriers were compared with published measurements on 249 pairs, whatever face was measured and with a pair's two barriers related by its measured gap, and were 0.45 eV off for electrons and 0.53 for holes (root mean square), with the largest misses on wide gaps. Their differences between two substrates under one metal beat predicting none, though for electrons only narrowly without the gaps of over 5 eV, but those between two metals on one substrate didn't: they were 0.44 eV off against 0.38, though 70% of those measured at 0.2 eV or more had the right sign. The works were compared with those of 62 pairs, mostly from liquid drops on ceramics or glass and then raised by 28% (the median by which the solid metals' calculated surface energies exceed their liquids' measured surface tensions), and were 0.76 J/m² too high on average, most of all on nitrides, SiC and diamond, and their differences were worse than predicting none (1.04 against 0.54 J/m²). The dipole is unchecked. Where two metals' barriers were calculated to differ by 0.65 eV or more, the measured difference was typically a third of that, so a ranking of metals is the calculation's, and may not hold in real contacts. The 25 electron barriers that were calculated at 0.6 eV or less, with 1.5 eV or more for holes, were 0.5 eV too low on average. About a fifth of the library was added after this comparison: most of its magnets, ordered alloys and semimetals, every crystal of over 24 atoms, and those with Pr, Nd or a noble gas. Eleven electron barriers with those metals, seven of them Cr's, were then 0.77 eV off, or 0.43 without Cr on BN, which was 2.2 eV too low. Three more were stopped unfinished.", "properties": {"electron barrier": {"bar": "missed, with an error in a change of substrate of 0.63 eV, against a bar of 0.40 and 1.31 for predicting no change", "least_change_taken_as_resolved": "0.65 eV"}, "hole barrier": {"bar": "missed, with an error in a change of substrate of 0.80 eV, against a bar of 0.40 and 1.71 for predicting no change", "least_change_taken_as_resolved": "0.8 eV"}}, "failed": {"a barrier's change between two metals on one substrate": "an error of 0.44 eV, against a bar of 0.40 and 0.38 for predicting no change", "work of separation": "an error in a change of 1.04 J/m², against a bar of 0.45 and 0.54 for predicting no change"}}, "known_limit": "Against measurements of liquid metals on crystals with a gap, this method's works of separation did worse than predicting no change. They are those of ideal, clean faces, and can be many times the measured ones, above all on diamond, SiC and nitrides. Our DFT code often warns that a k-mesh, which is shifted off Γ, lacks the crystal's symmetry. For 107 bulk crystals with that warning, the HSE06 gaps were within 0.1 eV of VASP's. Its effect on the slabs is untested.", "warnings": ["Nothing tests how far the two crystals would react in time, or whether this interface could be grown. Other faces, endings or oxygen contents can give very different values."], "caution": "Some of these results are doubtful; see the notes after them.", "substrate": {"formula": "Ba4As2O", "space_group": "I4/mmm", "lattice_lengths_A": [5.136, 5.136, 17.242], "face": "(001)", "cells_in_the_ending": 1, "outer_planes_before_relaxing": "Ba, As at 0.7 Å", "on_the_relaxed_bare_face": "each element's outermost atom lies at a depth of 0.0 Å for Ba, 0.7 Å for As and 2.6 Å for O", "hse06_gap_eV": 1.13, "r2scan_rvv10_gap_without_spin_orbit_coupling_eV": 0.94, "spin_orbit_coupling_included": true, "bare_ionisation_energy_eV": 3.3, "bare_electron_affinity_eV": 2.17}, "film": {"formula": "TiN", "space_group": "Fm-3m", "lattice_lengths_A": [4.233, 4.233, 4.233], "face": "(100)", "cells_in_the_ending": 1, "outer_planes_before_relaxing": "TiN, TiN at 2.1 Å", "on_the_relaxed_bare_face": "each element's outermost atom lies at a depth of 0.0 Å for N and 0.2 Å for Ti", "note": "The lattice lengths are the unstrained crystal's, and the bare levels the strained film's.", "bare_work_function_eV": 2.82}, "fit": "13 cells of TiN(100) on 4 of Ba₄As₂O(001), with [05-1] along [010], in 105.5 Å² and 240 atoms; the film is strained by −4.8% and −4.8% in the plane and +1.8% along its normal", "values": {"electron_barrier_eV": -0.19, "hole_barrier_eV": 1.32, "work_of_separation_J_per_m2": 0.65, "shortest_distance_across_A": 2.61, "interface_dipole_eV": 0.83}, "standard_errors": {"electron_barrier_eV": 0.2, "hole_barrier_eV": 0.2, "interface_dipole_eV": 0.2}, "definitions": {"electron_barrier_eV": "The substrate's conduction edge less the Fermi level.", "hole_barrier_eV": "The Fermi level less the substrate's valence edge.", "work_of_separation_J_per_m2": "The energy to part the interface into two relaxed slabs, with the film still strained.", "shortest_distance_across_A": "The shortest distance between an atom of the substrate and one of the film.", "interface_dipole_eV": "How far joining raises the film's levels against the substrate's, from where a common vacuum level puts them.", "standard_errors": "Rough allowances for tied endings, a field in a slab, charge in r²SCAN's bands or a semimetal's gap on the k-mesh. They aren't statistical, and leave out the method's own error."}, "search": ["the learned potential PET-MAD, with D3's dispersion, relaxed 32 placings, and has a work of separation of 0.67 J/m² for this one", "Ba₄As₂O ends, before relaxing and in one cell of its face, in Ba, As at 0.7 Å", "TiN ends, before relaxing and in one cell of its face, in TiN, TiN at 2.1 Å"], "other_endings": [], "bonding": "shortest distance across 2.61 Å (Ti–As, the film's atom first); contacts within 1.17 times their covalent radii and 0.7 Å of both atoms' shortest: Ti–As 1.9 per nm² at 2.61 Å, N–Ba 5.7 per nm² at 2.77–3.12 Å, Ti–Ba 4.7 per nm² at 3.20–3.54 Å", "structure": {"cell_A": [[10.272, 0.0, 0.0], [0.0, 10.272, 0.0], [0.0, 0.0, 50.4]], "symbols": "Ba As Ba Ba O As Ba Ba As Ba Ba O As Ba Ba As Ba Ba O As Ba Ba As Ba Ba O As Ba Ba As Ba Ba O As Ba Ba As Ba Ba O As Ba Ba As Ba Ba O As Ba Ba As Ba Ba O As Ba Ba As Ba Ba O As Ba Ba As Ba Ba O As Ba Ba As Ba Ba O As Ba Ba As Ba Ba O As Ba Ti N Ti N Ti N Ti N Ti N Ti N Ti N Ti N Ti N Ti N Ti N Ti N Ti N Ti N Ti N Ti N Ti N Ti N Ti N Ti N Ti N Ti N Ti N Ti N Ti N Ti N Ti N Ti N Ti N Ti N Ti N Ti N Ti N Ti N Ti N Ti N Ti N Ti N Ti N Ti N Ti N Ti N Ti N Ti N Ti N Ti N Ti N Ti N Ti N Ti N Ti N Ti N Ti N Ti N Ti N Ti N Ti N Ti N Ti N Ti N Ti N Ti N Ti N Ti N Ti N Ti N Ti N Ti N Ti N Ti N Ti N Ti N Ti N Ti N Ti N Ti N Ti N Ti N", "substrate_atoms": 84, "positions_from_the_learned_potential_A": [[0.0, 0.01, 6.66], [2.56, 2.57, 7.4], [2.57, 0.0, 9.64], [10.27, 2.57, 9.64], [0.0, 0.0, 9.23], [2.57, 2.57, 12.13], [0.0, 0.0, 12.81], [2.57, 2.57, 15.39], [0.0, 0.0, 16.07], [0.0, 2.57, 18.41], [2.57, 0.0, 18.41], [2.57, 2.57, 18.41], [0.0, 0.0, 20.76], [2.57, 2.57, 21.43], [0.0, 0.0, 24.02], [2.57, 2.57, 24.69], [2.57, 0.26, 27.01], [9.98, 2.57, 27.16], [0.02, 0.01, 27.34], [2.51, 2.56, 29.43], [0.22, 0.07, 29.99], [0.0, 5.15, 6.66], [2.56, 7.7, 7.4], [2.57, 5.14, 9.64], [10.27, 7.71, 9.64], [0.0, 5.14, 9.23], [2.57, 7.7, 12.13], [0.0, 5.14, 12.81], [2.57, 7.7, 15.39], [0.0, 5.14, 16.07], [0.0, 7.7, 18.41], [2.57, 5.14, 18.41], [2.57, 7.7, 18.41], [0.0, 5.14, 20.76], [2.57, 7.7, 21.43], [0.0, 5.14, 24.02], [2.57, 7.7, 24.69], [2.56, 4.88, 27.04], [0.29, 7.72, 27.13], [10.26, 5.13, 27.34], [2.63, 7.67, 29.46], [0.17, 5.2, 29.98], [5.14, 0.01, 6.66], [7.7, 2.57, 7.4], [7.7, 0.0, 9.64], [5.13, 2.57, 9.64], [5.14, 0.0, 9.23], [7.7, 2.57, 12.13], [5.14, 0.0, 12.81], [7.7, 2.57, 15.39], [5.14, 0.0, 16.07], [5.14, 2.57, 18.41], [7.7, 0.0, 18.41], [7.7, 2.57, 18.41], [5.14, 0.0, 20.76], [7.7, 2.57, 21.43], [5.14, 0.0, 24.02], [7.7, 2.57, 24.69], [7.71, 10.02, 27.18], [5.37, 2.54, 27.1], [5.13, 10.23, 27.34], [7.61, 2.37, 29.64], [4.94, 10.16, 29.98], [5.14, 5.15, 6.66], [7.7, 7.7, 7.4], [7.7, 5.14, 9.64], [5.13, 7.71, 9.64], [5.14, 5.14, 9.23], [7.7, 7.7, 12.13], [5.14, 5.14, 12.81], [7.7, 7.7, 15.39], [5.14, 5.14, 16.07], [5.14, 7.7, 18.41], [7.7, 5.14, 18.41], [7.7, 7.7, 18.41], [5.14, 5.14, 20.76], [7.7, 7.7, 21.43], [5.14, 5.14, 24.02], [7.7, 7.7, 24.69], [7.71, 5.46, 27.17], [4.86, 7.69, 27.07], [5.17, 5.11, 27.33], [7.86, 7.78, 29.65], [5.01, 4.98, 29.97], [6.94, 3.89, 43.5], [7.34, 1.92, 43.74], [7.34, 1.91, 41.45], [6.94, 3.89, 41.47], [6.95, 3.89, 39.33], [7.34, 1.91, 39.31], [7.34, 1.91, 37.19], [6.94, 3.89, 37.19], [6.95, 3.87, 35.03], [7.34, 1.91, 35.05], [7.36, 1.96, 32.23], [6.95, 3.88, 32.75], [0.62, 4.68, 43.5], [1.02, 2.71, 43.74], [1.02, 2.7, 41.45], [0.62, 4.68, 41.47], [0.62, 4.68, 39.33], [1.02, 2.71, 39.31], [1.02, 2.71, 37.12], [0.62, 4.68, 37.18], [0.61, 4.68, 35.01], [1.01, 2.7, 34.99], [1.03, 2.7, 32.95], [0.62, 4.69, 32.72], [8.53, 6.26, 43.5], [8.92, 4.29, 43.74], [8.92, 4.28, 41.45], [8.53, 6.26, 41.47], [8.53, 6.26, 39.33], [8.92, 4.29, 39.31], [8.92, 4.29, 37.13], [8.53, 6.26, 37.19], [8.52, 6.29, 35.04], [8.92, 4.29, 35.02], [8.9, 4.27, 33.03], [8.53, 6.28, 32.75], [4.57, 5.47, 43.5], [4.97, 3.5, 43.74], [4.97, 3.49, 41.45], [4.57, 5.47, 41.47], [4.58, 5.47, 39.33], [4.97, 3.5, 39.31], [4.97, 3.49, 37.14], [4.58, 5.47, 37.18], [4.58, 5.47, 35.01], [4.97, 3.49, 35.03], [4.97, 3.47, 33.04], [4.58, 5.46, 32.72], [2.2, 7.05, 43.5], [2.6, 5.08, 43.74], [2.6, 5.07, 41.45], [2.2, 7.05, 41.47], [2.21, 7.05, 39.33], [2.6, 5.08, 39.31], [2.6, 5.08, 37.15], [2.2, 7.05, 37.2], [2.2, 7.06, 35.05], [2.6, 5.08, 35.03], [2.6, 5.08, 33.02], [2.19, 7.05, 32.83], [10.11, 8.63, 43.5], [0.23, 6.66, 43.74], [0.23, 6.66, 41.45], [10.11, 8.63, 41.47], [10.11, 8.63, 39.33], [0.23, 6.66, 39.31], [0.23, 6.66, 37.14], [10.11, 8.63, 37.19], [10.08, 8.63, 35.02], [0.22, 6.66, 35.04], [0.22, 6.68, 33.05], [10.07, 8.64, 32.69], [7.74, 10.21, 43.5], [8.13, 8.24, 43.74], [8.13, 8.24, 41.45], [7.74, 10.21, 41.47], [7.74, 10.21, 39.33], [8.13, 8.24, 39.31], [8.13, 8.24, 37.19], [7.73, 10.21, 37.19], [7.73, 10.21, 35.04], [8.13, 8.24, 35.06], [8.11, 8.19, 32.24], [7.73, 10.22, 32.73], [6.15, 7.84, 43.5], [6.55, 5.87, 43.74], [6.55, 5.86, 41.45], [6.15, 7.84, 41.47], [6.16, 7.84, 39.33], [6.55, 5.87, 39.31], [6.55, 5.87, 37.13], [6.15, 7.84, 37.19], [6.18, 7.85, 35.03], [6.55, 5.86, 35.02], [6.57, 5.88, 33.03], [6.19, 7.85, 32.79], [3.78, 9.42, 43.5], [4.18, 7.45, 43.74], [4.18, 7.45, 41.45], [3.78, 9.42, 41.47], [3.79, 9.42, 39.33], [4.18, 7.45, 39.31], [4.18, 7.45, 37.12], [3.78, 9.42, 37.18], [3.79, 9.42, 35.0], [4.19, 7.45, 34.99], [4.17, 7.45, 32.95], [3.8, 9.43, 32.73], [1.41, 0.73, 43.5], [1.81, 9.03, 43.74], [1.81, 9.03, 41.45], [1.41, 0.73, 41.47], [1.41, 0.73, 39.33], [1.81, 9.03, 39.31], [1.81, 9.03, 37.12], [1.41, 0.73, 37.18], [1.41, 0.73, 35.0], [1.8, 9.03, 35.0], [1.82, 9.01, 32.97], [1.39, 0.73, 32.73], [9.32, 2.31, 43.5], [9.71, 0.34, 43.74], [9.71, 0.33, 41.45], [9.32, 2.31, 41.47], [9.32, 2.31, 39.33], [9.71, 0.33, 39.31], [9.71, 0.34, 37.13], [9.32, 2.31, 37.19], [9.29, 2.3, 35.03], [9.7, 0.33, 35.04], [9.67, 0.34, 33.06], [9.28, 2.3, 32.79], [5.36, 1.52, 43.5], [5.76, 9.82, 43.74], [5.76, 9.82, 41.45], [5.36, 1.52, 41.47], [5.37, 1.52, 39.33], [5.76, 9.82, 39.31], [5.76, 9.82, 37.14], [5.37, 1.52, 37.18], [5.39, 1.52, 35.02], [5.77, 9.81, 35.03], [5.8, 9.81, 33.06], [5.39, 1.52, 32.67], [2.99, 3.1, 43.5], [3.39, 1.13, 43.74], [3.39, 1.12, 41.45], [2.99, 3.1, 41.47], [3.0, 3.1, 39.33], [3.39, 1.12, 39.31], [3.39, 1.13, 37.13], [2.99, 3.1, 37.2], [2.99, 3.09, 35.05], [3.39, 1.12, 35.0], [3.38, 1.14, 32.98], [3.0, 3.11, 32.83]], "relaxed_positions_A": [[0.0, 0.01, 6.66], [2.56, 2.57, 7.4], [2.57, 0.0, 9.64], [10.27, 2.57, 9.64], [0.0, 0.0, 9.23], [2.57, 2.57, 12.13], [0.0, 0.0, 12.81], [2.57, 2.57, 15.39], [0.0, 0.0, 16.07], [0.0, 2.57, 18.41], [2.57, 0.0, 18.41], [2.57, 2.57, 18.41], [0.0, 0.0, 20.76], [2.57, 2.57, 21.43], [0.0, 0.0, 24.02], [2.57, 2.57, 24.69], [2.56, 0.16, 26.9], [10.08, 2.55, 27.11], [-0.0, -0.01, 26.97], [2.52, 2.55, 29.3], [0.34, -0.04, 30.03], [0.0, 5.15, 6.66], [2.56, 7.7, 7.4], [2.57, 5.14, 9.64], [10.27, 7.71, 9.64], [0.0, 5.14, 9.23], [2.57, 7.7, 12.13], [0.0, 5.14, 12.81], [2.57, 7.7, 15.39], [0.0, 5.14, 16.07], [0.0, 7.7, 18.41], [2.57, 5.14, 18.41], [2.57, 7.7, 18.41], [0.0, 5.14, 20.76], [2.57, 7.7, 21.43], [0.0, 5.14, 24.02], [2.57, 7.7, 24.69], [2.56, 4.96, 26.99], [0.2, 7.71, 27.05], [10.26, 5.12, 27.1], [2.61, 7.69, 29.34], [0.14, 5.15, 30.0], [5.14, 0.01, 6.66], [7.7, 2.57, 7.4], [7.7, 0.0, 9.64], [5.13, 2.57, 9.64], [5.14, 0.0, 9.23], [7.7, 2.57, 12.13], [5.14, 0.0, 12.81], [7.7, 2.57, 15.39], [5.14, 0.0, 16.07], [5.14, 2.57, 18.41], [7.7, 0.0, 18.41], [7.7, 2.57, 18.41], [5.14, 0.0, 20.76], [7.7, 2.57, 21.43], [5.14, 0.0, 24.02], [7.7, 2.57, 24.69], [7.71, 10.09, 27.18], [5.28, 2.55, 27.05], [5.14, 10.26, 27.04], [7.61, 2.39, 29.58], [4.81, 10.27, 30.01], [5.14, 5.15, 6.66], [7.7, 7.7, 7.4], [7.7, 5.14, 9.64], [5.13, 7.71, 9.64], [5.14, 5.14, 9.23], [7.7, 7.7, 12.13], [5.14, 5.14, 12.81], [7.7, 7.7, 15.39], [5.14, 5.14, 16.07], [5.14, 7.7, 18.41], [7.7, 5.14, 18.41], [7.7, 7.7, 18.41], [5.14, 5.14, 20.76], [7.7, 7.7, 21.43], [5.14, 5.14, 24.02], [7.7, 7.7, 24.69], [7.71, 5.35, 27.08], [4.95, 7.71, 27.02], [5.16, 5.12, 27.16], [7.86, 7.75, 29.58], [5.02, 5.1, 29.97], [6.94, 3.89, 43.51], [7.34, 1.92, 43.75], [7.34, 1.91, 41.47], [6.94, 3.89, 41.49], [6.94, 3.89, 39.35], [7.34, 1.92, 39.33], [7.34, 1.92, 37.22], [6.94, 3.89, 37.22], [6.95, 3.86, 35.08], [7.34, 1.9, 35.09], [7.36, 1.98, 32.15], [6.95, 3.85, 32.79], [0.62, 4.68, 43.51], [1.02, 2.71, 43.75], [1.01, 2.7, 41.47], [0.62, 4.68, 41.49], [0.62, 4.68, 39.35], [1.02, 2.71, 39.33], [1.02, 2.71, 37.11], [0.62, 4.68, 37.21], [0.61, 4.68, 35.05], [1.0, 2.7, 34.99], [1.02, 2.71, 32.98], [0.61, 4.7, 32.69], [8.52, 6.26, 43.51], [8.92, 4.29, 43.75], [8.92, 4.29, 41.47], [8.52, 6.26, 41.49], [8.52, 6.26, 39.35], [8.92, 4.29, 39.33], [8.92, 4.29, 37.12], [8.52, 6.26, 37.22], [8.52, 6.3, 35.08], [8.91, 4.29, 35.02], [8.89, 4.27, 33.05], [8.52, 6.3, 32.79], [4.57, 5.47, 43.51], [4.97, 3.5, 43.75], [4.97, 3.5, 41.47], [4.57, 5.47, 41.49], [4.57, 5.47, 39.35], [4.97, 3.5, 39.33], [4.97, 3.49, 37.11], [4.57, 5.47, 37.21], [4.58, 5.47, 35.05], [4.97, 3.49, 35.01], [4.98, 3.44, 33.03], [4.59, 5.46, 32.69], [2.2, 7.05, 43.51], [2.6, 5.08, 43.75], [2.6, 5.08, 41.47], [2.2, 7.05, 41.49], [2.2, 7.05, 39.35], [2.6, 5.08, 39.33], [2.6, 5.08, 37.11], [2.2, 7.05, 37.22], [2.2, 7.06, 35.07], [2.6, 5.08, 35.01], [2.6, 5.08, 33.01], [2.2, 7.05, 32.88], [10.1, 8.63, 43.51], [0.23, 6.66, 43.75], [0.22, 6.66, 41.47], [10.1, 8.63, 41.49], [10.1, 8.63, 39.35], [0.23, 6.66, 39.33], [0.23, 6.66, 37.11], [10.11, 8.64, 37.22], [10.06, 8.64, 35.1], [0.22, 6.67, 35.01], [0.22, 6.71, 33.04], [10.06, 8.64, 32.66], [7.73, 10.21, 43.51], [8.13, 8.24, 43.75], [8.13, 8.24, 41.47], [7.73, 10.21, 41.49], [7.73, 10.21, 39.35], [8.13, 8.24, 39.33], [8.13, 8.23, 37.22], [7.73, 10.21, 37.22], [7.73, 10.21, 35.08], [8.13, 8.25, 35.09], [8.1, 8.17, 32.15], [7.73, 10.21, 32.78], [6.15, 7.84, 43.51], [6.55, 5.87, 43.75], [6.55, 5.87, 41.47], [6.15, 7.84, 41.49], [6.15, 7.84, 39.35], [6.55, 5.87, 39.33], [6.55, 5.87, 37.11], [6.15, 7.84, 37.22], [6.2, 7.85, 35.07], [6.56, 5.86, 35.02], [6.57, 5.89, 33.04], [6.21, 7.85, 32.83], [3.78, 9.42, 43.51], [4.18, 7.45, 43.75], [4.18, 7.45, 41.47], [3.78, 9.42, 41.49], [3.78, 9.42, 39.35], [4.18, 7.45, 39.33], [4.18, 7.45, 37.11], [3.78, 9.42, 37.21], [3.79, 9.43, 35.04], [4.19, 7.45, 34.99], [4.17, 7.45, 32.98], [3.81, 9.43, 32.72], [1.41, 0.73, 43.51], [1.81, 9.03, 43.75], [1.8, 9.03, 41.47], [1.41, 0.73, 41.49], [1.41, 0.73, 39.35], [1.81, 9.03, 39.33], [1.81, 9.03, 37.11], [1.41, 0.73, 37.21], [1.4, 0.73, 35.04], [1.8, 9.03, 35.01], [1.83, 9.02, 33.0], [1.38, 0.73, 32.72], [9.31, 2.31, 43.51], [9.71, 0.34, 43.75], [9.71, 0.33, 41.47], [9.31, 2.31, 41.49], [9.31, 2.31, 39.35], [9.71, 0.34, 39.33], [9.71, 0.34, 37.12], [9.31, 2.31, 37.22], [9.27, 2.3, 35.07], [9.7, 0.34, 35.02], [9.64, 0.33, 33.06], [9.26, 2.3, 32.83], [5.36, 1.52, 43.51], [5.76, 9.82, 43.75], [5.76, 9.82, 41.47], [5.36, 1.52, 41.49], [5.36, 1.52, 39.35], [5.76, 9.82, 39.33], [5.76, 9.82, 37.11], [5.36, 1.52, 37.22], [5.41, 1.52, 35.11], [5.77, 9.82, 35.02], [5.82, 9.82, 33.05], [5.4, 1.51, 32.65], [2.99, 3.1, 43.51], [3.39, 1.13, 43.75], [3.39, 1.12, 41.47], [2.99, 3.1, 41.49], [2.99, 3.1, 39.35], [3.39, 1.13, 39.33], [3.39, 1.12, 37.11], [2.99, 3.1, 37.22], [2.99, 3.1, 35.07], [3.4, 1.12, 35.01], [3.36, 1.14, 33.01], [2.99, 3.1, 32.88]], "largest_force_eV_per_A": 0.071}, "notes_on_the_results": {"warnings": ["The Fermi level has reached r²SCAN's own conduction band, whose carriers hold it back, so the barriers are less sure. The edges are read just behind the relaxed atoms.", "A negative barrier's size isn't reliable, since the edges were corrected after the charge had settled, and the k-mesh misses the band's extremum. It means that there is little or no barrier, and that the other is about the gap."]}, "run_times": ["structure search with the learned potential PET-MAD and D3 (240 atoms): 224 s on 16 vCPUs (Intel Xeon).", "r²SCAN+rVV10 potentials and edges of a bulk crystal in our DFT code (7 atoms): 6 s on 16 vCPUs (AMD EPYC).", "HSE06 band edges of a bulk crystal in our DFT code (7 atoms): 10 s on 16 vCPUs (AMD EPYC).", "r²SCAN+rVV10 relaxation of a slab in our DFT code, 3 runs (84 to 240 atoms): 84 to 1,581 s each on 16 vCPUs (AMD EPYC, Intel Xeon).", "r²SCAN+rVV10 single point of a slab in our DFT code (240 atoms): 468 s on 60 vCPUs (AMD EPYC).", "r²SCAN+rVV10 single point of a slab in our DFT code, 2 runs (84 to 156 atoms): 158 to 256 s each on 16 vCPUs (AMD EPYC, Intel Xeon)."]}